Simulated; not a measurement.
{"material": "I4/mmm TiAl₃(101) on Fm-3m Mg₂Sn(110)", "family": "metals on semiconductors and insulators", "design": {"substrate": "Mg2Sn", "film": "TiAl3", "fit": 1}, "method": "One abrupt interface between two stoichiometric slabs in vacuum, at 0 K, with the film strained to the substrate. Each crystal was relaxed beforehand in r²SCAN+rVV10 in VASP. The learned potential PET-MAD ranked its faces and endings, and with D3 chose the arrangement, and but for a ferromagnet set the film's thinning and inner displacements and each slab's far face, which DFT holds as they are. r²SCAN+rVV10 in our DFT code (PAW, 480 eV, dipole correction) relaxed up to 6 Å on each side of the interface, and the same atoms of each slab alone, for up to three pairs of endings. The values are those of the pair with the highest work of separation less what its two cuts cost in the potential. Band edges are those of the unstrained bulk crystals in HSE06, plus any spin–orbit shift from r²SCAN in VASP, lined up by the atoms' potentials in each slab's middle, and followed to the interface along any field there.", "check_against_measurements": {"summary": "The barriers were compared with published measurements on 249 pairs, whatever face was measured and with a pair's two barriers related by its measured gap, and were 0.45 eV off for electrons and 0.53 for holes (root mean square), with the largest misses on wide gaps. Their differences between two substrates under one metal beat predicting none, though for electrons only narrowly without the gaps of over 5 eV, but those between two metals on one substrate didn't: they were 0.44 eV off against 0.38, though 70% of those measured at 0.2 eV or more had the right sign. The works were compared with those of 62 pairs, mostly from liquid drops on ceramics or glass and then raised by 28% (the median by which the solid metals' calculated surface energies exceed their liquids' measured surface tensions), and were 0.76 J/m² too high on average, most of all on nitrides, SiC and diamond, and their differences were worse than predicting none (1.04 against 0.54 J/m²). The dipole is unchecked. Where two metals' barriers were calculated to differ by 0.65 eV or more, the measured difference was typically a third of that, so a ranking of metals is the calculation's, and may not hold in real contacts. The 25 electron barriers that were calculated at 0.6 eV or less, with 1.5 eV or more for holes, were 0.5 eV too low on average. About a fifth of the library was added after this comparison: most of its magnets, ordered alloys and semimetals, every crystal of over 24 atoms, and those with Pr, Nd or a noble gas. Eleven electron barriers with those metals, seven of them Cr's, were then 0.77 eV off, or 0.43 without Cr on BN, which was 2.2 eV too low. Three more were stopped unfinished.", "properties": {"electron barrier": {"bar": "missed, with an error in a change of substrate of 0.63 eV, against a bar of 0.40 and 1.31 for predicting no change", "least_change_taken_as_resolved": "0.65 eV"}, "hole barrier": {"bar": "missed, with an error in a change of substrate of 0.80 eV, against a bar of 0.40 and 1.71 for predicting no change", "least_change_taken_as_resolved": "0.8 eV"}}, "failed": {"a barrier's change between two metals on one substrate": "an error of 0.44 eV, against a bar of 0.40 and 0.38 for predicting no change", "work of separation": "an error in a change of 1.04 J/m², against a bar of 0.45 and 0.54 for predicting no change"}}, "known_limit": "Against measurements of liquid metals on crystals with a gap, this method's works of separation did worse than predicting no change. They are those of ideal, clean faces, and can be many times the measured ones, above all on diamond, SiC and nitrides. Where a line on other endings gives only their values, their warnings weren't printed. Such an ending may have a field, charge in its bands, next to no gap or rearranged atoms, as about half of those in a test of junctions did. Our DFT code often warns that a k-mesh, which is shifted off Γ, lacks the crystal's symmetry. For 107 bulk crystals with that warning, the HSE06 gaps were within 0.1 eV of VASP's. Its effect on the slabs is untested.", "warnings": ["Nothing tests whether the two crystals would react, or whether this interface could be grown. Other faces, endings or oxygen contents can give very different values."], "caution": "Some of these results are doubtful; see the notes after them.", "substrate": {"formula": "Mg2Sn", "space_group": "Fm-3m", "lattice_lengths_A": [6.737, 6.737, 6.737], "face": "(110)", "cells_in_the_ending": 1, "outer_planes_before_relaxing": "Mg₂Sn, Mg₂Sn at 2.4 Å", "hse06_gap_eV": 0.04, "spin_orbit_coupling_included": true, "bare_ionisation_energy_eV": 3.9, "bare_electron_affinity_eV": 3.86}, "film": {"formula": "TiAl3", "space_group": "I4/mmm", "lattice_lengths_A": [3.816, 3.816, 8.548], "face": "(101)", "cells_in_the_ending": 1, "outer_planes_before_relaxing": "Al, Ti at 0.9 Å, Al at 1.7 Å, Al at 2.6 Å", "bare_work_function_eV": 4.44}, "fit": "7 cells of TiAl₃(101) on 4 of Mg₂Sn(110), with [10-1] along [1-10], in 128.4 Å² and 232 atoms; the film is strained by +1.8% and +0.9% in the plane and −0.5% along its normal", "values": {"electron_barrier_eV": 0.1, "hole_barrier_eV": -0.06, "work_of_separation_J_per_m2": 1.88, "shortest_distance_across_A": 2.55, "interface_dipole_eV": 0.48}, "standard_errors": {"electron_barrier_eV": 0.2, "hole_barrier_eV": 0.2}, "definitions": {"electron_barrier_eV": "The substrate's conduction edge less the Fermi level.", "hole_barrier_eV": "The Fermi level less the substrate's valence edge.", "work_of_separation_J_per_m2": "The energy to part the interface into two relaxed slabs, with the film still strained.", "shortest_distance_across_A": "The shortest distance between an atom of the substrate and one of the film.", "interface_dipole_eV": "How far joining raises the film's levels against the substrate's, from where a common vacuum level puts them.", "standard_errors": "Rough allowances for tied endings, a field in a slab or charge in r²SCAN's bands. They aren't statistical, and leave out the method's own error."}, "search": ["the learned potential PET-MAD, with D3's dispersion, relaxed 32 placings of 2 pairs of endings, and has a work of separation of 1.87 J/m² for this one", "Mg₂Sn ends, before relaxing and in one cell of its face, in Mg₂Sn, Mg₂Sn at 2.4 Å", "TiAl₃ ends, before relaxing and in one cell of its face, in Al, Ti at 0.9 Å, Al at 1.7 Å, Al at 2.6 Å"], "other_endings": ["in the same DFT with TiAl₃ ending in Al, Al at 0.9 Å, Ti at 1.7 Å, Al at 2.6 Å, which ranks 0.59 J/m² behind: electron barrier 0.04 eV, hole barrier 0.00 eV, dipole +0.23 eV and work of separation 1.30 J/m²"], "bonding": "shortest distance across 2.55 Å (Al–Sn, the film's atom first); contacts within 1.17 times their covalent radii and 0.7 Å of both atoms' shortest: Al–Sn 3.9 per nm² at 2.55–2.93 Å, Al–Mg 7.0 per nm² at 2.76–2.97 Å, Ti–Mg 10.1 per nm² at 2.85–3.44 Å, Ti–Sn 2.3 per nm² at 2.86–2.89 Å", "structure": {"cell_A": [[-9.528, 0.0, 0.0], [-4.764, -13.475, 0.0], [0.0, 0.0, 50.4]], "symbols": "Mg Mg Sn Mg Mg Sn Mg Mg Sn Mg Mg Sn Mg Mg Sn Mg Mg Sn Mg Mg Sn Mg Mg Sn Mg Mg Sn Mg Mg Sn Mg Mg Sn Mg Mg Sn Mg Mg Sn Mg Mg Sn Mg Mg Sn Mg Mg Sn Mg Mg Sn Mg Mg Sn Mg Mg Sn Mg Mg Sn Mg Mg Sn Mg Mg Sn Mg Mg Sn Mg Mg Sn Mg Mg Sn Mg Mg Sn Mg Mg Sn Mg Mg Sn Mg Mg Sn Mg Mg Sn Mg Mg Sn Mg Mg Sn Mg Mg Sn Mg Mg Sn Mg Mg Sn Mg Mg Sn Mg Mg Sn Mg Mg Sn Mg Mg Sn Mg Mg Sn Al Al Ti Al Al Al Ti Al Al Al Ti Al Al Al Ti Al Al Al Ti Al Al Al Ti Al Al Al Ti Al Al Al Ti Al Al Al Ti Al Al Al Ti Al Al Al Ti Al Al Al Ti Al Al Al Ti Al Al Al Ti Al Al Al Ti Al Al Al Ti Al Al Al Ti Al Al Al Ti Al Al Al Ti Al Al Al Ti Al Al Al Ti Al Al Al Ti Al Al Al Ti Al Al Al Ti Al Al Al Ti Al Al Al Ti Al Al Al Ti Al Al Al Ti Al", "substrate_atoms": 120, "positions_from_the_learned_potential_A": [[-9.53, -1.83, 7.42], [-9.53, -4.91, 7.42], [-7.14, -3.37, 7.14], [-7.15, -5.01, 9.61], [-7.14, -1.73, 9.6], [-9.53, -6.74, 9.63], [-9.53, -1.68, 12.03], [-9.53, -5.05, 12.03], [-7.15, -3.37, 12.03], [-7.15, -5.05, 14.41], [-7.15, -1.68, 14.41], [-9.53, -6.74, 14.41], [-9.53, -1.68, 16.79], [-9.53, -5.05, 16.79], [-7.15, -3.37, 16.79], [-7.15, -5.05, 19.18], [-7.15, -1.68, 19.18], [-9.53, -6.74, 19.18], [-9.53, -1.68, 21.56], [-9.53, -5.05, 21.56], [-7.15, -3.37, 21.56], [-7.15, -5.05, 23.94], [-7.15, -1.68, 23.94], [-9.53, -6.74, 23.94], [-9.57, -1.74, 26.24], [-9.53, -5.15, 26.41], [-7.18, -3.44, 26.3], [-6.97, -4.21, 29.24], [-7.17, -1.52, 28.37], [-9.93, -7.09, 28.62], [-4.76, -1.83, 7.42], [-4.76, -4.91, 7.42], [-2.38, -3.37, 7.14], [-2.38, -5.01, 9.61], [-2.38, -1.73, 9.6], [-4.77, -6.74, 9.63], [-4.76, -1.68, 12.03], [-4.76, -5.05, 12.03], [-2.38, -3.37, 12.03], [-2.38, -5.05, 14.41], [-2.38, -1.68, 14.41], [-4.76, -6.74, 14.41], [-4.76, -1.68, 16.79], [-4.76, -5.05, 16.79], [-2.38, -3.37, 16.79], [-2.38, -5.05, 19.18], [-2.38, -1.68, 19.18], [-4.76, -6.74, 19.18], [-4.76, -1.68, 21.56], [-4.76, -5.05, 21.56], [-2.38, -3.37, 21.56], [-2.38, -5.05, 23.94], [-2.38, -1.68, 23.94], [-4.76, -6.74, 23.94], [-4.72, -1.74, 26.26], [-4.74, -4.95, 26.18], [-2.36, -3.36, 26.31], [-2.36, -5.11, 28.64], [-2.39, -2.04, 29.17], [-4.99, -6.35, 28.61], [-9.53, -8.57, 7.42], [-9.53, -11.65, 7.42], [-7.14, -10.11, 7.14], [-7.15, -11.74, 9.61], [-7.14, -8.47, 9.6], [-9.53, -13.47, 9.63], [-9.53, -8.42, 12.03], [-9.53, -11.79, 12.03], [-7.15, -10.11, 12.03], [-7.15, -11.79, 14.41], [-7.15, -8.42, 14.41], [-9.53, -13.47, 14.41], [-9.53, -8.42, 16.79], [-9.53, -11.79, 16.79], [-7.15, -10.11, 16.79], [-7.15, -11.79, 19.18], [-7.15, -8.42, 19.18], [-9.53, -13.47, 19.18], [-9.53, -8.42, 21.56], [-9.53, -11.79, 21.56], [-7.15, -10.11, 21.56], [-7.15, -11.79, 23.94], [-7.15, -8.42, 23.94], [-9.53, -13.47, 23.94], [-9.51, -8.5, 26.22], [-9.46, -11.71, 26.27], [-7.12, -10.06, 26.39], [-7.14, -11.56, 29.13], [-7.16, -8.14, 28.98], [-9.62, -13.47, 28.51], [-4.76, -8.57, 7.42], [-4.76, -11.65, 7.42], [-11.91, -10.11, 7.14], [-11.91, -11.74, 9.61], [-11.91, -8.47, 9.6], [-4.77, -13.47, 9.63], [-4.76, -8.42, 12.03], [-4.76, -11.79, 12.03], [-11.91, -10.11, 12.03], [-11.91, -11.79, 14.41], [-11.91, -8.42, 14.41], [-4.76, -13.47, 14.41], [-4.76, -8.42, 16.79], [-4.76, -11.79, 16.79], [-11.91, -10.11, 16.79], [-11.91, -11.79, 19.18], [-11.91, -8.42, 19.18], [-4.76, -13.47, 19.18], [-4.76, -8.42, 21.56], [-4.76, -11.79, 21.56], [-11.91, -10.11, 21.56], [-11.91, -11.79, 23.94], [-11.91, -8.42, 23.94], [-4.76, -13.47, 23.94], [-4.77, -8.33, 26.45], [-4.86, -11.74, 26.26], [-11.96, -10.06, 26.3], [-11.99, -12.07, 28.3], [-11.66, -9.43, 29.23], [-0.19, -0.06, 28.58], [-4.86, -5.89, 43.26], [-3.18, -3.97, 42.53], [-10.82, -5.89, 41.71], [-4.04, -5.89, 40.77], [-2.05, -3.97, 39.94], [-4.85, -3.97, 39.08], [-2.85, -5.89, 38.23], [-5.63, -5.89, 37.36], [-3.64, -3.97, 36.49], [-11.18, -5.9, 35.67], [-4.42, -5.89, 34.8], [-2.42, -3.99, 33.94], [-5.2, -3.97, 33.06], [-3.2, -5.87, 32.19], [-10.72, -7.76, 31.37], [-4.11, -4.0, 30.51], [-9.62, -3.97, 43.26], [-7.94, -2.04, 42.53], [-6.05, -3.97, 41.71], [-8.81, -3.97, 40.77], [-6.81, -2.04, 39.94], [-9.62, -2.04, 39.08], [-7.62, -3.97, 38.23], [-10.4, -3.97, 37.36], [-8.4, -2.04, 36.49], [-6.42, -3.96, 35.63], [-9.18, -3.96, 34.78], [-7.19, -2.02, 33.89], [-9.95, -2.04, 33.05], [-7.92, -3.94, 32.18], [-5.97, -5.97, 31.35], [-8.87, -2.13, 30.48], [-4.86, -2.04, 43.26], [-3.18, -0.12, 42.53], [-1.29, -2.04, 41.71], [-4.04, -2.04, 40.77], [-2.05, -0.12, 39.94], [-4.85, -0.12, 39.08], [-2.85, -2.04, 38.23], [-5.63, -2.04, 37.36], [-3.64, -0.12, 36.49], [-1.66, -2.04, 35.64], [-4.43, -2.04, 34.78], [-2.45, -0.12, 33.88], [-5.29, -0.11, 33.08], [-3.16, -2.14, 32.2], [-10.76, -3.99, 31.36], [-3.86, -0.11, 30.86], [-0.1, -0.12, 43.26], [-12.71, -11.67, 42.53], [-6.05, -0.12, 41.71], [-8.81, -0.12, 40.77], [-11.58, -11.67, 39.94], [-4.85, -11.67, 39.08], [-7.62, -0.12, 38.23], [-0.87, -0.12, 37.36], [-13.17, -11.67, 36.49], [-6.42, -0.12, 35.65], [-9.18, -0.12, 34.78], [-11.96, -11.69, 33.89], [-5.18, -11.67, 33.07], [-7.97, -0.11, 32.07], [-5.94, -2.02, 31.26], [-13.61, -11.55, 30.5], [-9.62, -11.67, 43.26], [-7.94, -9.74, 42.53], [-6.05, -11.67, 41.71], [-8.81, -11.67, 40.77], [-6.81, -9.74, 39.94], [-9.62, -9.74, 39.08], [-7.62, -11.67, 38.23], [-10.4, -11.67, 37.36], [-8.4, -9.74, 36.49], [-6.42, -11.68, 35.65], [-9.19, -11.67, 34.79], [-7.18, -9.73, 33.95], [-9.97, -9.75, 33.08], [-7.93, -11.57, 32.22], [-1.18, -0.1, 31.33], [-8.87, -9.72, 30.55], [-4.86, -9.74, 43.26], [-3.18, -7.82, 42.53], [-10.82, -9.74, 41.71], [-4.04, -9.74, 40.77], [-11.58, -7.82, 39.94], [-4.85, -7.82, 39.08], [-12.38, -9.74, 38.23], [-5.63, -9.74, 37.36], [-3.64, -7.82, 36.49], [-11.19, -9.75, 35.64], [-4.42, -9.75, 34.78], [-11.96, -7.81, 33.92], [-5.2, -7.82, 33.1], [-12.68, -9.74, 32.18], [-10.71, -11.68, 31.24], [-4.03, -7.84, 30.63], [-9.62, -7.82, 43.26], [-7.94, -5.89, 42.53], [-6.05, -7.82, 41.71], [-8.81, -7.82, 40.77], [-6.81, -5.89, 39.94], [-9.62, -5.89, 39.08], [-7.62, -7.82, 38.23], [-10.4, -7.82, 37.36], [-8.4, -5.89, 36.49], [-6.42, -7.81, 35.66], [-9.19, -7.82, 34.8], [-7.2, -5.9, 33.91], [-9.97, -5.89, 33.1], [-7.95, -7.86, 32.21], [-6.0, -9.73, 31.4], [-8.73, -5.9, 30.68]], "relaxed_positions_A": [[-9.53, -1.83, 7.42], [-9.53, -4.91, 7.42], [-7.14, -3.37, 7.14], [-7.15, -5.01, 9.61], [-7.14, -1.73, 9.6], [-9.53, -6.74, 9.63], [-9.53, -1.68, 12.03], [-9.53, -5.05, 12.03], [-7.15, -3.37, 12.03], [-7.15, -5.05, 14.41], [-7.15, -1.68, 14.41], [-9.53, -6.74, 14.41], [-9.53, -1.68, 16.79], [-9.53, -5.05, 16.79], [-7.15, -3.37, 16.79], [-7.15, -5.05, 19.18], [-7.15, -1.68, 19.18], [-9.53, -6.74, 19.18], [-9.53, -1.68, 21.56], [-9.53, -5.05, 21.56], [-7.15, -3.37, 21.56], [-7.15, -5.05, 23.94], [-7.15, -1.68, 23.94], [-9.53, -6.74, 23.94], [-9.54, -1.74, 26.24], [-9.54, -5.13, 26.42], [-7.17, -3.46, 26.32], [-6.98, -4.23, 29.25], [-7.18, -1.54, 28.4], [-9.96, -7.03, 28.7], [-4.76, -1.83, 7.42], [-4.76, -4.91, 7.42], [-2.38, -3.37, 7.14], [-2.38, -5.01, 9.61], [-2.38, -1.73, 9.6], [-4.77, -6.74, 9.63], [-4.76, -1.68, 12.03], [-4.76, -5.05, 12.03], [-2.38, -3.37, 12.03], [-2.38, -5.05, 14.41], [-2.38, -1.68, 14.41], [-4.76, -6.74, 14.41], [-4.76, -1.68, 16.79], [-4.76, -5.05, 16.79], [-2.38, -3.37, 16.79], [-2.38, -5.05, 19.18], [-2.38, -1.68, 19.18], [-4.76, -6.74, 19.18], [-4.76, -1.68, 21.56], [-4.76, -5.05, 21.56], [-2.38, -3.37, 21.56], [-2.38, -5.05, 23.94], [-2.38, -1.68, 23.94], [-4.76, -6.74, 23.94], [-4.74, -1.73, 26.28], [-4.72, -4.97, 26.2], [-2.35, -3.33, 26.32], [-2.4, -5.07, 28.63], [-2.4, -2.03, 29.17], [-4.99, -6.38, 28.67], [-9.53, -8.57, 7.42], [-9.53, -11.65, 7.42], [-7.14, -10.11, 7.14], [-7.15, -11.74, 9.61], [-7.14, -8.47, 9.6], [-9.53, -13.47, 9.63], [-9.53, -8.42, 12.03], [-9.53, -11.79, 12.03], [-7.15, -10.11, 12.03], [-7.15, -11.79, 14.41], [-7.15, -8.42, 14.41], [-9.53, -13.47, 14.41], [-9.53, -8.42, 16.79], [-9.53, -11.79, 16.79], [-7.15, -10.11, 16.79], [-7.15, -11.79, 19.18], [-7.15, -8.42, 19.18], [-9.53, -13.47, 19.18], [-9.53, -8.42, 21.56], [-9.53, -11.79, 21.56], [-7.15, -10.11, 21.56], [-7.15, -11.79, 23.94], [-7.15, -8.42, 23.94], [-9.53, -13.47, 23.94], [-9.51, -8.47, 26.26], [-9.48, -11.71, 26.28], [-7.13, -10.05, 26.43], [-7.11, -11.52, 29.14], [-7.17, -8.17, 28.98], [-9.64, -13.46, 28.57], [-4.76, -8.57, 7.42], [-4.76, -11.65, 7.42], [-11.91, -10.11, 7.14], [-11.91, -11.74, 9.61], [-11.91, -8.47, 9.6], [-4.77, -13.47, 9.63], [-4.76, -8.42, 12.03], [-4.76, -11.79, 12.03], [-11.91, -10.11, 12.03], [-11.91, -11.79, 14.41], [-11.91, -8.42, 14.41], [-4.76, -13.47, 14.41], [-4.76, -8.42, 16.79], [-4.76, -11.79, 16.79], [-11.91, -10.11, 16.79], [-11.91, -11.79, 19.18], [-11.91, -8.42, 19.18], [-4.76, -13.47, 19.18], [-4.76, -8.42, 21.56], [-4.76, -11.79, 21.56], [-11.91, -10.11, 21.56], [-11.91, -11.79, 23.94], [-11.91, -8.42, 23.94], [-4.76, -13.47, 23.94], [-4.78, -8.33, 26.45], [-4.85, -11.74, 26.27], [-11.95, -10.05, 26.32], [-12.01, -12.06, 28.31], [-11.66, -9.44, 29.24], [-0.2, -0.07, 28.62], [-4.85, -5.9, 43.33], [-3.16, -3.98, 42.59], [-10.8, -5.9, 41.77], [-4.03, -5.9, 40.83], [-2.04, -3.98, 40.01], [-4.84, -3.98, 39.15], [-2.84, -5.9, 38.29], [-5.62, -5.91, 37.42], [-3.63, -3.98, 36.56], [-11.17, -5.9, 35.72], [-4.42, -5.9, 34.84], [-2.42, -4.0, 33.98], [-5.22, -3.99, 33.08], [-3.2, -5.9, 32.23], [-10.73, -7.79, 31.37], [-4.11, -4.0, 30.54], [-9.61, -3.98, 43.33], [-7.93, -2.05, 42.59], [-6.04, -3.98, 41.77], [-8.79, -3.98, 40.83], [-6.8, -2.05, 40.01], [-9.6, -2.05, 39.15], [-7.6, -3.98, 38.29], [-10.38, -3.98, 37.42], [-8.39, -2.05, 36.56], [-6.4, -3.97, 35.69], [-9.19, -3.97, 34.82], [-7.19, -2.03, 33.94], [-9.97, -2.05, 33.06], [-7.93, -3.94, 32.23], [-5.97, -5.98, 31.34], [-8.86, -2.14, 30.5], [-4.85, -2.05, 43.33], [-3.16, -0.13, 42.59], [-1.27, -2.06, 41.77], [-4.03, -2.05, 40.83], [-2.04, -0.13, 40.01], [-4.84, -0.13, 39.15], [-2.84, -2.05, 38.29], [-5.62, -2.06, 37.42], [-3.63, -0.13, 36.56], [-1.64, -2.04, 35.69], [-4.42, -2.05, 34.82], [-2.44, -0.13, 33.93], [-5.31, -0.12, 33.12], [-3.17, -2.15, 32.24], [-10.76, -4.02, 31.36], [-3.86, -0.11, 30.9], [-0.08, -0.13, 43.33], [-12.69, -11.68, 42.59], [-6.04, -0.13, 41.77], [-8.79, -0.13, 40.83], [-11.57, -11.68, 40.01], [-4.84, -11.68, 39.15], [-7.6, -0.13, 38.29], [-0.85, -0.13, 37.42], [-13.15, -11.68, 36.56], [-6.41, -0.13, 35.71], [-9.18, -0.13, 34.81], [-11.96, -11.7, 33.95], [-5.2, -11.69, 33.09], [-7.96, -0.12, 32.13], [-5.94, -2.03, 31.28], [-13.61, -11.53, 30.5], [-9.61, -11.68, 43.33], [-7.93, -9.75, 42.59], [-6.04, -11.68, 41.77], [-8.79, -11.68, 40.83], [-6.8, -9.75, 40.01], [-9.6, -9.75, 39.15], [-7.6, -11.68, 38.29], [-10.38, -11.68, 37.42], [-8.39, -9.75, 36.56], [-6.4, -11.69, 35.7], [-9.19, -11.69, 34.84], [-7.19, -9.74, 34.0], [-9.99, -9.76, 33.12], [-7.93, -11.58, 32.28], [-1.17, -0.1, 31.31], [-8.85, -9.75, 30.6], [-4.85, -9.75, 43.33], [-3.16, -7.83, 42.59], [-10.8, -9.76, 41.77], [-4.03, -9.75, 40.83], [-11.57, -7.83, 40.01], [-4.84, -7.83, 39.15], [-12.37, -9.75, 38.29], [-5.62, -9.76, 37.42], [-3.63, -7.83, 36.56], [-11.17, -9.76, 35.7], [-4.43, -9.76, 34.82], [-11.96, -7.82, 33.98], [-5.22, -7.83, 33.13], [-12.69, -9.77, 32.24], [-10.71, -11.67, 31.27], [-4.02, -7.92, 30.66], [-9.61, -7.83, 43.33], [-7.93, -5.9, 42.59], [-6.04, -7.83, 41.77], [-8.79, -7.83, 40.83], [-6.8, -5.9, 40.01], [-9.6, -5.9, 39.15], [-7.6, -7.83, 38.29], [-10.38, -7.83, 37.42], [-8.39, -5.9, 36.56], [-6.41, -7.82, 35.72], [-9.18, -7.82, 34.85], [-7.2, -5.9, 33.96], [-10.0, -5.9, 33.12], [-7.96, -7.87, 32.27], [-6.02, -9.74, 31.43], [-8.7, -5.88, 30.74]], "largest_force_eV_per_A": 0.017}, "notes_on_the_results": {"warnings": ["r²SCAN all but closes Mg₂Sn's gap, so its edges are less sure.", "The Fermi level has reached r²SCAN's own valence band, whose carriers hold it back, so the barriers are less sure. The edges are read just behind the relaxed atoms.", "A negative barrier's size isn't reliable, since the edges were corrected after the charge had settled, and the k-mesh misses the band's extremum. It means that there is little or no barrier, and that the other is about the gap."]}, "run_times": ["structure search with the learned potential PET-MAD and D3 (232 atoms): 310 s on 16 vCPUs (Intel Xeon).", "r²SCAN+rVV10 potentials and edges of a bulk crystal in our DFT code (3 atoms): 4 s on 16 vCPUs (AMD EPYC).", "HSE06 band edges of a bulk crystal in our DFT code (3 atoms): 6 s on 16 vCPUs (AMD EPYC).", "r²SCAN+rVV10 relaxation of a slab in our DFT code, 5 runs (112 to 232 atoms): 50 to 630 s each on 16 vCPUs (AMD EPYC).", "r²SCAN+rVV10 single point of a slab in our DFT code, 2 runs (232 atoms): 399 to 430 s each on 60 vCPUs (AMD EPYC).", "r²SCAN+rVV10 single point of a slab in our DFT code, 3 runs (112 to 120 atoms): 94 to 194 s each on 16 vCPUs (AMD EPYC)."]}